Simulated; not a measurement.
{"reaction": "MoCl4F + HF → MoCl3F2 + HCl", "what": "Protolysis in the gas: the F of HF takes the place of Cl on Mo, and that leaves with its H.", "about": "One reaction of two uncharged molecules in the gas. The first is a precursor for atomic layer or chemical vapour deposition, a fragment of one or the product of its earlier exchanges, and the other a co-reactant, etchant, by-product or radical that it may meet. Such reactions run where doses overlap, and are only analogues of those on a surface. The reaction was listed by rule, so the same pair may react faster in another way, and its molecules may never have been made. Each is taken as a monomer, though some, such as BH3 and many of Al's, dimerise. Formulas show which atoms are joined, and no multiple bonds.", "method": {"program": "PySCF 2.15.1, in Gaussian basis sets with density fitting. Elements beyond Kr have scalar-relativistic core potentials, and lighter ones no relativity.", "search": "The learned potential OrbMol-v2 searched each molecule's shapes, conformers and spins. It sought the path from random guesses with the bonds half made, and by drawing the free molecules together, and followed each saddle down on both sides. Isomers of one complex are taken to interconvert freely.", "structures": "The lowest few forms of each molecule and the lowest path's saddles were relaxed in ωB97X-D3(BJ), in def2-TZVP with def2-SVP on C and H. So were that path's intermediates, and the reactants' complex and the deepest one where the potential binds them by over 34 kJ/mol, in one whole spin. That functional also gave the harmonic vibrations (by finite differences), the dipoles, the Mayer bond orders and the Hirshfeld charges, whose free atoms are spherical, spin-restricted Hartree–Fock ones.", "energies": "Single points on those structures in def2-TZVPD, with no counterpoise correction. ωB97M-V is the main method, and each molecule has the spin that is lowest in it. Open shells are unrestricted, and so is a singlet saddle, pair's complex or molecule with a partly filled d shell, where ωB97X-D3(BJ) finds that lower. Those states were tested for stability only in that functional, from which the others start. The d⁰ molecules of Cr, Ru and Os were tested too, unless a doubt says otherwise, but are taken as open shells only where all four functionals prefer that by 8 kJ/mol or more, since exact exchange favours it. Other singlet molecules are restricted and untested. r²SCAN has no exact exchange, and usually puts barriers too low. Spin–orbit coupling is left out, but for the levels of free O, OH and halogen atoms, which are from separate first-order PBE0 runs in our DFT code.", "CCSD(T)": "On restricted Hartree–Fock orbitals with a frozen core, in def2-TZVPP, plus MP2's change on going to def2-QZVPP. It isn't extrapolated to a complete basis. Transition metals' outer s and p shells, and the d shells of Ga to Br and In to I, are correlated in these valence bases with no counterpoise correction, which overbinds their saddles and complexes (by up to 26 kJ/mol, or 39%, in a few tests in MP2).", "thermal_terms": "Ideal gases at 1 bar, of rigid rotors with unscaled harmonic vibrations, each in one conformer. The entropy of modes under about 100 cm⁻¹ is damped by Grimme's formula. All the methods share these terms.", "rates": "Transition-state theory from the free reactants over each saddle, with Eckart's tunnelling. That is in series with their meeting, as hard spheres 5 Å across, and with the products' parting, by detailed balance with such a meeting (or for a single product, with its falling apart at kT/h). They're forward rates, in the limit of high pressure, with any complex in a steady state. An error of 10 kJ/mol changes one eightfold at 300 °C. The shared entropies' error can be tenfold too, and isn't in the spread."}, "known_errors": ["Against measurements on small molecules, ωB97M-V missed three of our five marks. Its reaction enthalpies are off by 7 kJ/mol on average (8%) in 27 cases with no transition metal, which passed, and by 20 (24%) in 14 with one, which missed. Its 16 rates of abstraction are off threefold on average, which passed. Its 12 other rates are off twentyfold, and their changes between like cases by 106%, which missed. The worst are its only two of transition metals: Ti(NMe2)4 with NH3 is ten million times too slow, for no known reason, and Fe(CO)4 with H2, which changes spin, 20,000 times too fast. Its 20 activation energies are off by 7 kJ/mol (42%), which missed. In that order CCSD(T), which lacks that Ti case, is off by 6%, 16%, elevenfold, eightfold and 21%. Four more cases have no calculated rate. Nearly all the rates are of silanes and germanes, and none is of Mo, W, Ru, Rh or Ir, nor of an exchange between centres, a silylation, an addition to an oxo or a transfer of O.", "In 47 random cases with a rate, most of them small, a separate search from other random starts gave one over ten times higher in 1 (2%), by 300,000 times, and over ten times lower in 2.", "DFT refines only the potential's lowest saddle for a stage, unless that fails. "], "molecules": {"MoCl4F": {"spin": "doublet", "reacting_bonds": ["Mo–Cl 2.28 Å, order 1.11"], "charges_e": ["Mo +0.75"], "dipole_D": 0.47, "symmetry_number": 2}, "HF": {"spin": "singlet", "reacting_bonds": ["H–F 0.93 Å, order 0.97"], "dipole_D": 1.9, "symmetry_number": 1}, "MoCl3F2": {"spin": "doublet", "reacting_bonds": ["Mo–F 1.80 Å, order 0.99"], "charges_e": ["Mo +0.84"], "dipole_D": 0.21, "symmetry_number": 2}, "HCl": {"spin": "singlet", "reacting_bonds": ["H–Cl 1.28 Å, order 0.99"], "dipole_D": 1.26, "symmetry_number": 1}}, "reaction_enthalpy_at_298_K_kJ_mol": {"ωB97M-V": -14.1, "PW6B95-D3(BJ)": -3.7, "PBE0-D3(BJ)": -2.3, "r²SCAN-D4": -13.2, "CCSD(T)": -1.0, "range": "13.1 kJ/mol, of values near zero", "signs": "too near zero to tell"}, "of_which_zero_point_kJ_mol": -3.9, "reaction_entropy_at_298_K_J_mol_K": 2.3, "ωB97M-V_reaction_free_energy_at_1_bar_kJ_mol": {"100 °C": -15.1, "200 °C": -15.4, "300 °C": -15.7, "400 °C": -16.0}, "paths": [{"whole_spin": "doublet", "tries": 216, "path": "The lowest found. A lower one may exist.", "stages": [{"saddle_between": "the reactants' complex and the products' complex, by descents in DFT", "imaginary_mode_cm-1": "651i", "enthalpy_over_the_free_reactants_at_298_K_kJ_mol": {"ωB97M-V": 8.4, "PW6B95-D3(BJ)": 14.1, "PBE0-D3(BJ)": 11.6, "r²SCAN-D4": -5.1, "CCSD(T)": 16.8, "range": "21.9 kJ/mol, 196% of their mean size", "signs": "differ"}, "of_which_zero_point_kJ_mol": -3.3, "entropy_at_298_K_J_mol_K": -142.0, "parting": ["Mo–Cl 2.60 Å, order 0.57", "H–F 1.28 Å, order 0.31"], "forming": ["Mo–F 2.06 Å, order 0.50", "H–Cl 1.47 Å, order 0.60"], "charge_on_the_first_reactants_atoms_e": 0.1, "spin_on_them": 0.97, "structure_Å": "Mo 0.00 0.00 0.00; Cl 1.33 -1.46 1.01; Cl -0.81 1.00 1.82; Cl -1.72 -1.40 -0.27; Cl -0.88 2.14 -1.18; F 0.60 -0.24 -1.69; F 1.40 1.51 -0.04; H 0.49 2.17 -0.66"}], "lowest_complexes_found": [{"what": "the products' complex", "enthalpy_over_the_free_reactants_at_298_K_kJ_mol": {"ωB97M-V": -40.8, "PW6B95-D3(BJ)": -28.3, "PBE0-D3(BJ)": -26.3, "r²SCAN-D4": -40.2, "range": "14.5 kJ/mol, 43% of their mean size", "signs": "agree"}, "entropy_at_298_K_J_mol_K": -123.9, "parting": ["Mo–Cl 2.76 Å, order 0.38", "H–F 3.23 Å, order 0.00"], "forming": ["Mo–F 1.81 Å, order 0.99", "H–Cl 1.29 Å, order 0.93"], "charge_on_the_first_reactants_atoms_e": 0.04, "spin_on_them": 1.0}, {"what": "the reactants' complex", "enthalpy_over_the_free_reactants_at_298_K_kJ_mol": {"ωB97M-V": -21.5, "PW6B95-D3(BJ)": -18.7, "PBE0-D3(BJ)": -15.6, "r²SCAN-D4": -24.4, "range": "8.8 kJ/mol, 44% of their mean size", "signs": "agree"}, "entropy_at_298_K_J_mol_K": -118.7, "parting": ["Mo–Cl 2.33 Å, order 1.00", "H–F 0.94 Å, order 0.90"], "forming": ["Mo–F 2.48 Å, order 0.21", "H–Cl 2.44 Å, order 0.05"], "charge_on_the_first_reactants_atoms_e": -0.1, "spin_on_them": 0.99}]}], "rates": {"°C": [100, 200, 300, 400], "log10_rate_constant_cm3_per_molecule_and_s": {"ωB97M-V": [-14.9, -14.5, -14.2, -14.0], "PW6B95-D3(BJ)": [-15.7, -15.1, -14.7, -14.4], "PBE0-D3(BJ)": [-15.3, -14.8, -14.5, -14.2], "r²SCAN-D4": [-13.1, -13.1, -13.0, -13.0], "CCSD(T)": [-16.0, -15.4, -15.0, -14.6], "range": [2.9, 2.3, 2.0, 1.6]}, "ωB97M-V_log10_chance_per_collision": [-5.6, -5.2, -5.0, -4.8], "ωB97M-V_limited_at_300_°C_by": "a saddle", "ωB97M-V_tunnelling_factor_at_the_highest_saddle": [1.3, 1.2, 1.1, 1.1]}, "run_times": ["search over shapes, conformers and spins, with the learned potential OrbMol-v2, 4 runs (2 to 6 atoms): 10 to 21 s each on 4 vCPUs (AMD EPYC, Intel Xeon).", "ωB97X-D3(BJ) relaxations and vibrations, and single points in four functionals, in PySCF, 2 runs (6 atoms): 1,107 to 3,274 s each on 16 vCPUs (AMD EPYC).", "ωB97X-D3(BJ) relaxations and vibrations, and single points in four functionals, in PySCF, 2 runs (2 atoms): 8 to 10 s each on 4 vCPUs (AMD EPYC).", "search for a reaction's path, with the learned potential OrbMol-v2, 2 runs (8 atoms): 143 to 327 s each on 16 vCPUs (AMD EPYC).", "ωB97X-D3(BJ) saddle search and vibrations, and single points in four functionals, in PySCF (8 atoms): 3,305 s on 8 vCPUs (AMD EPYC).", "ωB97X-D3(BJ) relaxation of a complex, its vibrations, and single points in four functionals, in PySCF, 2 runs (8 atoms): 991 to 1,882 s each on 8 vCPUs (AMD EPYC).", "CCSD(T) in a triple-zeta basis, and MP2 in that and a quadruple-zeta one, in PySCF (8 atoms): 7,045 s on 32 vCPUs (Intel Xeon).", "CCSD(T) in a triple-zeta basis, and MP2 in that and a quadruple-zeta one, in PySCF, 2 runs (6 atoms): 3,134 to 3,314 s each on 16 vCPUs (AMD EPYC).", "CCSD(T) in a triple-zeta basis, and MP2 in that and a quadruple-zeta one, in PySCF, 2 runs (2 atoms): 4 s each on 4 vCPUs (AMD EPYC)."]}